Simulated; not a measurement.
{"property": "how strain changes a point defect's energies", "host": "rock-salt MgO", "formula": "MgO", "defect": "C on a site of O", "symbol": "C_O", "method": "Plane-wave PAW DFT, in a supercell of 160 sites with one k-point away from Γ, Gaussian smearing of 0.01 eV and no symmetry, at 0 K and without vibrations, dispersion or spin–orbit coupling. Each charge starts from its own lowest site, structure and spin, which a search of many sites, rebonded shapes and random moves had found in r²SCAN and HSE06, without strain. HSE06 relaxed the atoms to 0.005 eV/Å without strain, and to 0.01 at each strain of the series. DD-r²SCAN and r²SCAN each moved the atoms again, without strain. Each method has its own lattice and elastic constants, and its cutoff's middle is 510 eV in HSE06, 570 eV in DD-r²SCAN and 570 eV in r²SCAN. DD-r²SCAN is a dielectric-dependent global hybrid on r²SCAN, whose 33.3% of exact exchange is the inverse of r²SCAN's optical permittivity. G₀W₀ gives only the slope of the host's gap, on r²SCAN's orbitals and lattice and among 6×6×6 k-points. Each relaxed cell was searched for lower electronic states, with an open shell's net spin held. A strained one starts from the unstrained structure and magnetic order, so another form may come lower under strain. Dipoles come from the stress less the perfect supercell's, averaged over the defect's own symmetry. Charged formation energies have Kumagai and Oba's correction, with r²SCAN's static permittivity and its slope in the strain. Their dipoles take the band edge's own slope, in place of the program's estimated offset.", "known_error": "Against measurements, and as a share of their mean size, HSE06 missed the volumes of 12 dopants in Si, Ge, GaAs and diamond by 20% on average, the pressure shifts of 16 levels in Si, Ge, GaAs and InP by 19%, and the traceless dipoles of 6 defects in Si and diamond by 26%, with every clear sign right. Most of those levels' shifts are largely the band's own. No other host was checked, and so no oxide or nitride.", "definitions": "Strain and stress are positive in tension. The conventional cell's a lies along x and its b in the plane of x and y, and tensors are listed as xx, yy, zz, yz, xz and xy. The elastic dipole is minus the formation energy's slope in the strain, with the atoms' chemical potentials fixed. The relaxation volume is that energy's slope in the pressure, where 1 Å³ is 6.24 meV/GPa. It's the crystal's change of volume at a fixed number of sites. An atom's listed neighbours are only its nearest, and may leave out bonds that are over about a tenth longer. A charged defect's values depend on where its electrons go, and have the Fermi level tied to the valence band's top unless they name the conduction band. Where a strain splits either edge, dipoles and slopes take its mean, while the series takes the highest valence state and the lowest conduction one. Under biaxial strain the crystal is a film on the named plane with a free face, and under uniaxial stress a bar along the named direction with free sides, both by linear elasticity. Slopes are for the printed orientation under each equivalent plane or direction. The series takes at each sign the one that lowers the energy most, as if the defect could turn. Each charge is oriented and turned by itself, so the difference of two charges' printed slopes needn't be a level's.", "notes": ["By the search it can also take the charge +1, +4 and +6, at which it wasn't strained.", "All the methods share a supercell and k-point that needn't have the host's symmetry. Where an unpaired electron has nearly equal orbitals to choose from, that can pick one or turn the dipole."], "host_crystal": {"space_group": "Fm-3m", "a_b_c_Å": {"HSE06": [4.202, 4.202, 4.202], "DD-r²SCAN": [4.166, 4.166, 4.166], "r²SCAN": [4.204, 4.204, 4.204]}, "volume_per_atom_Å3": {"HSE06": 9.27, "DD-r²SCAN": 9.04, "r²SCAN": 9.29}, "bulk_modulus_GPa": {"HSE06": 167, "DD-r²SCAN": 181, "r²SCAN": 167}, "elastic_constants_in_HSE06_GPa": {"C11": 306, "C12": 97, "C44": 155}, "band_gap_eV": {"HSE06": 6.55, "DD-r²SCAN": 8.94, "r²SCAN": 5.69}, "gap_under_pressure_meV_per_GPa": {"HSE06": 64.5, "DD-r²SCAN": 64.7, "r²SCAN": 61.2, "G₀W₀": 73.0}, "dipole_to_add_per_unit_charge_for_the_conduction_band_in_HSE06_eV": [10.8, 10.8, 10.8, 0.0, 0.0, 0.0]}, "states": [{"charge": 0, "net_spin_μB": 2, "structure_in_HSE06": {"point_group_within_0.04_Å": "-3m", "in_words": "One C has 6 Mg at 2.18 Å, and lies on a site of O, which in the perfect crystal has 6 neighbours at a mean 2.10 Å. The largest moments, in μB, are 1.22 on C.", "nearest_atoms_Å": ["C 0.00 0.00 0.00", "Mg 2.18 0.03 -0.03", "Mg -2.18 -0.03 0.03", "Mg 0.03 2.18 -0.03", "Mg -0.04 -0.03 2.18", "Mg 0.04 0.03 -2.18", "Mg -0.03 -2.18 0.03"]}, "Bader_charges_and_volumes_in_HSE06": "C -1.71 e and 16.7 Å³; the perfect host's Mg +1.74 e and 4.5 Å³; the perfect host's O -1.74 e and 14.1 Å³", "elastic_dipole_eV": {"HSE06": [7.1, 7.1, 7.1, -2.4, -2.4, 2.4], "DD-r²SCAN": [7.7, 7.7, 7.7, -2.5, -2.5, 2.5], "r²SCAN": [7.1, 7.1, 7.1, -2.4, -2.4, 2.4]}, "relaxation_volume_Å3": {"HSE06": 6.8, "DD-r²SCAN": 6.8, "r²SCAN": 6.8}, "slopes_of_the_formation_energy": {"meV_per_%_of_biaxial_strain": {"(0 0 1), (0 1 0), (1 0 0)": {"HSE06": -97, "DD-r²SCAN": -108, "r²SCAN": -98}}, "meV_per_%_of_strain_under_uniaxial_stress": {"[1 1 0], [1 0 -1], [0 1 -1]": {"HSE06": -71, "DD-r²SCAN": -77, "r²SCAN": -72}, "[1 -1 0], [0 1 1], [1 0 1]": {"HSE06": -21, "DD-r²SCAN": -24, "r²SCAN": -21}}}}, {"charge": -1, "net_spin_μB": 1, "structure_in_HSE06": {"point_group_within_0.04_Å": "-3m", "in_words": "One C has 6 Mg at 2.11 Å, and lies on a site of O, which in the perfect crystal has 6 neighbours at a mean 2.10 Å. The largest moments, in μB, are 0.59 on C.", "nearest_atoms_Å": ["C 0.00 0.00 0.00", "Mg 2.11 0.03 -0.03", "Mg -2.11 -0.03 0.03", "Mg 0.03 2.11 0.03", "Mg -0.03 0.03 2.11", "Mg 0.03 -0.03 -2.11", "Mg -0.03 -2.11 -0.03"]}, "Bader_charges_and_volumes_in_HSE06": "C -2.36 e and 17.9 Å³", "elastic_dipole_eV": {"HSE06": [10.2, 10.2, 10.2, 2.0, -2.0, 2.0], "DD-r²SCAN": [10.9, 10.9, 10.9, 2.1, -2.1, 2.1], "r²SCAN": [10.0, 10.0, 10.0, 2.0, -2.0, 2.0]}, "relaxation_volume_Å3": {"HSE06": 9.8, "DD-r²SCAN": 9.7, "r²SCAN": 9.6}, "relaxation_volume_with_the_Fermi_level_at_the_conduction_band_Å3": {"HSE06": -0.6, "DD-r²SCAN": -0.7, "r²SCAN": -0.2}, "slopes_of_the_formation_energy": {"meV_per_%_of_biaxial_strain": {"(0 0 1), (0 1 0), (1 0 0)": {"HSE06": -139, "DD-r²SCAN": -152, "r²SCAN": -139}}, "meV_per_%_of_strain_under_uniaxial_stress": {"[1 1 0], [1 0 -1], [0 1 1]": {"HSE06": -87, "DD-r²SCAN": -94, "r²SCAN": -87}, "[1 -1 0], [1 0 1], [0 1 -1]": {"HSE06": -45, "DD-r²SCAN": -49, "r²SCAN": -45}}}}, {"charge": -2, "net_spin_μB": 0, "structure_in_HSE06": {"point_group_within_0.1_Å": "m-3m", "in_words": "One C has 6 Mg at 2.05 Å, and lies on a site of O, which in the perfect crystal has 6 neighbours at a mean 2.10 Å.", "nearest_atoms_Å": ["C 0.00 0.00 0.00", "Mg -2.05 0.00 0.00", "Mg 0.00 0.00 2.05", "Mg 0.00 -2.05 0.00", "Mg 0.00 0.00 -2.05", "Mg 2.05 0.00 0.00", "Mg 0.00 2.05 0.00"]}, "Bader_charges_and_volumes_in_HSE06": "C -2.99 e and 19.2 Å³", "elastic_dipole_eV": {"HSE06": [16.5, 16.5, 16.5, 0.0, 0.0, 0.0], "DD-r²SCAN": [17.5, 17.5, 17.5, 0.0, 0.0, 0.0], "r²SCAN": [16.2, 16.2, 16.2, 0.0, 0.0, 0.0]}, "relaxation_volume_Å3": {"HSE06": 15.9, "DD-r²SCAN": 15.5, "r²SCAN": 15.6}, "relaxation_volume_with_the_Fermi_level_at_the_conduction_band_Å3": {"HSE06": -4.8, "DD-r²SCAN": -5.2, "r²SCAN": -4.0}, "slopes_of_the_formation_energy": {"meV_per_%_of_biaxial_strain": {"(0 0 1), (0 1 0), (1 0 0)": {"HSE06": -225, "DD-r²SCAN": -245, "r²SCAN": -225}}, "meV_per_%_of_strain_under_uniaxial_stress": {"[1 1 0], [1 -1 0], [1 0 -1], [0 1 1], [1 0 1], [0 1 -1]": {"HSE06": -108, "DD-r²SCAN": -115, "r²SCAN": -107}}}}], "levels": [{"transition": "(0/-1)", "above_the_valence_band_eV": {"HSE06": 3.73, "DD-r²SCAN": 5.03, "r²SCAN": 3.02}, "growth_of_its_distance_from_the_valence_band_meV_per_GPa": {"HSE06": 18, "DD-r²SCAN": 18, "r²SCAN": 17}, "growth_of_its_distance_from_the_conduction_band_meV_per_GPa": {"HSE06": 46, "DD-r²SCAN": 47, "r²SCAN": 44}}, {"transition": "(-1/-2)", "above_the_valence_band_eV": {"HSE06": 4.85, "DD-r²SCAN": 6.33, "r²SCAN": 4.22}, "growth_of_its_distance_from_the_valence_band_meV_per_GPa": {"HSE06": 38, "DD-r²SCAN": 37, "r²SCAN": 37}, "growth_of_its_distance_from_the_conduction_band_meV_per_GPa": {"HSE06": 26, "DD-r²SCAN": 28, "r²SCAN": 24}}], "agreement_of_the_methods": "Each of the defect's volumes and slopes has 3 methods. Of the 17 that aren't close to zero, they agree on every sign, and their range is a median 7% of the largest size. They agree on the order of the charges' volumes.", "series_in_HSE06": {"hydrostatic_pressure": {"volume_change_%": [-1.5, 0.0, 1.5], "pressure_GPa": [2.59, 0.0, -2.42], "band_gap_eV": [6.718, 6.554, 6.395], "charge_0": {"change_in_formation_energy_meV": [108, 0, -105], "mean_distance_from_C_to_its_6_nearest_Mg_Å": [2.166, 2.177, 2.189]}, "charge_-1": {"change_in_formation_energy_meV": [154, 0, -151], "mean_distance_from_C_to_its_6_nearest_Mg_Å": [2.1, 2.11, 2.121]}, "charge_-2": {"change_in_formation_energy_meV": [250, 0, -247], "mean_distance_from_C_to_its_6_nearest_Mg_Å": [2.045, 2.054, 2.063]}, "(0/-1)_above_the_valence_band_eV": [3.774, 3.728, 3.682], "(-1/-2)_above_the_valence_band_eV": [4.95, 4.854, 4.758]}, "biaxial_strain_on_(0 0 1)_unless_another_is_named": {"strain_%": [-2.0, -1.0, 0.0, 1.0, 2.0], "stress_GPa": [-7.76, -3.63, 0.0, 3.2, 6.02], "volume_change_per_unit_strain": 1.36, "band_gap_eV": [6.792, 6.671, 6.554, 6.392, 6.232], "rise_of_the_valence_top_beyond_its_mean_slope_meV": [51, 29, 0, 15, 28], "charge_0": {"change_in_formation_energy_meV": [210, 101, 0, -93, -179], "mean_distance_from_C_to_its_6_nearest_Mg_Å": [2.156, 2.167, 2.177, 2.188, 2.199]}, "charge_-1": {"change_in_formation_energy_meV": [228, 111, 0, -152, -300], "mean_distance_from_C_to_its_6_nearest_Mg_Å": [2.091, 2.101, 2.11, 2.12, 2.128]}, "charge_-2": {"change_in_formation_energy_meV": [335, 165, 0, -257, -517], "mean_distance_from_C_to_its_6_nearest_Mg_Å": [2.037, 2.046, 2.054, 2.062, 2.07]}, "(0/-1)_above_the_valence_band_eV": [3.746, 3.738, 3.728, 3.669, 3.607], "(-1/-2)_above_the_valence_band_eV": [4.961, 4.908, 4.854, 4.749, 4.636]}, "uniaxial_stress_along_[1 1 0]_unless_another_is_named": {"strain_%": [-1.0, 0.0, 1.0], "stress_GPa": [-3.36, 0.0, 3.15], "volume_change_per_unit_strain": 0.65, "band_gap_eV": [6.59, 6.554, 6.438], "rise_of_the_valence_top_beyond_its_mean_slope_meV": [33, 0, 45], "charge_0": {"direction": ["[1 -1 0]", null, "[1 1 0]"], "change_in_formation_energy_meV": [19, 0, -71], "mean_distance_from_C_to_its_6_nearest_Mg_Å": [2.172, 2.177, 2.182]}, "charge_-1": {"direction": ["[1 -1 0]", null, "[1 1 0]"], "change_in_formation_energy_meV": [8, 0, -133], "mean_distance_from_C_to_its_6_nearest_Mg_Å": [2.106, 2.11, 2.115]}, "charge_-2": {"change_in_formation_energy_meV": [41, 0, -199], "mean_distance_from_C_to_its_6_nearest_Mg_Å": [2.05, 2.054, 2.058]}, "(0/-1)_above_the_valence_band_eV": [3.716, 3.728, 3.666], "(-1/-2)_above_the_valence_band_eV": [4.887, 4.854, 4.788]}}, "run_times": ["HSE06 relaxation and search for lower states of the perfect supercell, in the DFT code (160 atoms): 27 s on one H100.", "HSE06 relaxation and search for lower states, in the DFT code, 3 runs (160 atoms): 30 to 40 s each on one H200.", "HSE06 relaxations and searches for lower states under strain of the perfect supercell, in the DFT code (160 atoms): 40 s on one H100.", "HSE06 relaxations and searches for lower states under strain of the perfect supercell, in the DFT code, 3 runs (160 atoms): 38 to 82 s each on one H200.", "HSE06 relaxations and searches for lower states under strain, in the DFT code, 3 runs (160 atoms): 166 to 228 s each on one H200.", "DD-r²SCAN relaxation and search for lower states of the perfect supercell, in the DFT code (160 atoms): 33 s on one H200.", "DD-r²SCAN relaxation and search for lower states, in the DFT code, 3 runs (160 atoms): 38 to 68 s each on one H200.", "r²SCAN relaxation and search for lower states of the perfect supercell, in the DFT code (160 atoms): 104 s on 8 vCPUs (AMD EPYC).", "r²SCAN relaxation and search for lower states, in the DFT code, 3 runs (160 atoms): 145 to 534 s each on 8 vCPUs (AMD EPYC)."]}